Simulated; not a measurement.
{"reaction": "MoO2BrI + HI → MoO2I2 + HBr", "what": "Protolysis in the gas: the I of HI takes the place of Br on Mo, and that leaves with its H.", "about": "One reaction of two uncharged molecules in the gas. The first is a precursor for atomic layer or chemical vapour deposition, a fragment of one or the product of its earlier exchanges, and the other a co-reactant, etchant, by-product or radical that it may meet. Such reactions run where doses overlap, and are only analogues of those on a surface. The reaction was listed by rule, so the same pair may react faster in another way, and its molecules may never have been made. Each is taken as a monomer, though some, such as BH3 and many of Al's, dimerise. Formulas show which atoms are joined, and no multiple bonds.", "method": {"program": "PySCF 2.15.1, in Gaussian basis sets with density fitting. Elements beyond Kr have scalar-relativistic core potentials, and lighter ones no relativity.", "search": "The learned potential OrbMol-v2 searched each molecule's shapes, conformers and spins. It sought the path from random guesses with the bonds half made, and by drawing the free molecules together, and followed each saddle down on both sides. Isomers of one complex are taken to interconvert freely.", "structures": "The lowest few forms of each molecule and the lowest path's saddles were relaxed in ωB97X-D3(BJ), in def2-TZVP with def2-SVP on C and H. So were that path's intermediates, and the reactants' complex and the deepest one where the potential binds them by over 34 kJ/mol, in one whole spin. That functional also gave the harmonic vibrations (by finite differences), the dipoles, the Mayer bond orders and the Hirshfeld charges, whose free atoms are spherical, spin-restricted Hartree–Fock ones.", "energies": "Single points on those structures in def2-TZVPD, with no counterpoise correction. ωB97M-V is the main method, and each molecule has the spin that is lowest in it. Open shells are unrestricted, and so is a singlet saddle, pair's complex or molecule with a partly filled d shell, where ωB97X-D3(BJ) finds that lower. Those states were tested for stability only in that functional, from which the others start. The d⁰ molecules of Cr, Ru and Os were tested too, unless a doubt says otherwise, but are taken as open shells only where all four functionals prefer that by 8 kJ/mol or more, since exact exchange favours it. Other singlet molecules are restricted and untested. r²SCAN has no exact exchange, and usually puts barriers too low. Spin–orbit coupling is left out, but for the levels of free O, OH and halogen atoms, which are from separate first-order PBE0 runs in our DFT code.", "CCSD(T)": "On restricted Hartree–Fock orbitals with a frozen core, in def2-TZVPP, plus MP2's change on going to def2-QZVPP. It isn't extrapolated to a complete basis. Transition metals' outer s and p shells, and the d shells of Ga to Br and In to I, are correlated in these valence bases with no counterpoise correction, which overbinds their saddles and complexes (by up to 26 kJ/mol, or 39%, in a few tests in MP2).", "thermal_terms": "Ideal gases at 1 bar, of rigid rotors with unscaled harmonic vibrations, each in one conformer. The entropy of modes under about 100 cm⁻¹ is damped by Grimme's formula. All the methods share these terms.", "rates": "Transition-state theory from the free reactants over each saddle, with Eckart's tunnelling. That is in series with their meeting, as hard spheres 5 Å across, and with the products' parting, by detailed balance with such a meeting (or for a single product, with its falling apart at kT/h). They're forward rates, in the limit of high pressure, with any complex in a steady state. An error of 10 kJ/mol changes one eightfold at 300 °C. The shared entropies' error can be tenfold too, and isn't in the spread."}, "known_errors": ["Against measurements on small molecules, ωB97M-V missed three of our five marks. Its reaction enthalpies are off by 7 kJ/mol on average (8%) in 27 cases with no transition metal, which passed, and by 20 (24%) in 14 with one, which missed. Its 16 rates of abstraction are off threefold on average, which passed. Its 12 other rates are off twentyfold, and their changes between like cases by 106%, which missed. The worst are its only two of transition metals: Ti(NMe2)4 with NH3 is ten million times too slow, for no known reason, and Fe(CO)4 with H2, which changes spin, 20,000 times too fast. Its 20 activation energies are off by 7 kJ/mol (42%), which missed. In that order CCSD(T), which lacks that Ti case, is off by 6%, 16%, elevenfold, eightfold and 21%. Four more cases have no calculated rate. Nearly all the rates are of silanes and germanes, and none is of Mo, W, Ru, Rh or Ir, nor of an exchange between centres, a silylation, an addition to an oxo or a transfer of O.", "In 47 random cases with a rate, most of them small, a separate search from other random starts gave one over ten times higher in 1 (2%), by 300,000 times, and over ten times lower in 2.", "DFT refines only the potential's lowest saddle for a stage, unless that fails. "], "molecules": {"MoO2BrI": {"spin": "singlet", "reacting_bonds": ["Mo–Br 2.38 Å, order 1.03"], "charges_e": ["Mo +0.79"], "dipole_D": 1.55, "symmetry_number": 1}, "HI": {"spin": "singlet", "reacting_bonds": ["H–I 1.61 Å, order 0.99"], "dipole_D": 0.51, "symmetry_number": 1}, "MoO2I2": {"spin": "singlet", "reacting_bonds": ["Mo–I 2.57 Å, order 1.12"], "charges_e": ["Mo +0.75"], "dipole_D": 1.74, "symmetry_number": 2}, "HBr": {"spin": "singlet", "reacting_bonds": ["H–Br 1.42 Å, order 0.99"], "dipole_D": 0.95, "symmetry_number": 1}}, "reaction_enthalpy_at_298_K_kJ_mol": {"ωB97M-V": 5.8, "PW6B95-D3(BJ)": 2.2, "PBE0-D3(BJ)": 2.1, "r²SCAN-D4": 4.6, "CCSD(T)": 0.2, "range": "5.6 kJ/mol, of values near zero", "signs": "too near zero to tell"}, "of_which_zero_point_kJ_mol": 1.3, "reaction_entropy_at_298_K_J_mol_K": -6.4, "ωB97M-V_reaction_free_energy_at_1_bar_kJ_mol": {"100 °C": 8.3, "200 °C": 9.0, "300 °C": 9.7, "400 °C": 10.4}, "paths": [{"whole_spin": "singlet", "tries": 192, "path": "The lowest found. A lower one may exist.", "stages": [{"saddle_between": "the reactants' complex and the products' complex, by descents in DFT", "imaginary_mode_cm-1": "540i", "enthalpy_over_the_free_reactants_at_298_K_kJ_mol": {"ωB97M-V": 60.7, "PW6B95-D3(BJ)": 49.6, "PBE0-D3(BJ)": 41.0, "r²SCAN-D4": 44.5, "CCSD(T)": 47.9, "range": "19.7 kJ/mol, 40% of their mean size", "signs": "agree"}, "of_which_zero_point_kJ_mol": -2.9, "entropy_at_298_K_J_mol_K": -151.0, "parting": ["Mo–Br 2.63 Å, order 0.67", "H–I 1.78 Å, order 0.60"], "forming": ["Mo–I 2.84 Å, order 0.65", "H–Br 1.81 Å, order 0.34"], "charge_on_the_first_reactants_atoms_e": -0.11, "structure_Å": "Mo 0.00 0.00 0.00; Br -1.59 1.57 1.39; I -1.74 0.45 -1.90; O 1.42 0.48 -0.71; O 0.00 -1.66 0.08; I 1.20 0.15 2.57; H -0.28 1.13 2.56"}]}], "rates": {"°C": [100, 200, 300, 400], "log10_rate_constant_cm3_per_molecule_and_s": {"ωB97M-V": [-22.7, -20.8, -19.5, -18.6], "PW6B95-D3(BJ)": [-21.2, -19.6, -18.5, -17.7], "PBE0-D3(BJ)": [-20.0, -18.6, -17.7, -17.1], "r²SCAN-D4": [-20.5, -19.0, -18.0, -17.3], "CCSD(T)": [-21.0, -19.4, -18.4, -17.6], "range": [2.7, 2.2, 1.8, 1.5]}, "ωB97M-V_log10_chance_per_collision": [-13.1, -11.2, -10.0, -9.1], "ωB97M-V_limited_at_300_°C_by": "a saddle", "ωB97M-V_tunnelling_factor_at_the_highest_saddle": [1.2, 1.1, 1.1, 1.1]}, "run_times": ["search over shapes, conformers and spins, with the learned potential OrbMol-v2, 4 runs (2 to 5 atoms): 7 to 18 s each on 4 vCPUs (AMD EPYC, Intel Xeon).", "ωB97X-D3(BJ) relaxations and vibrations, and single points in four functionals, in PySCF, 2 runs (5 atoms): 253 to 438 s each on 8 vCPUs (AMD EPYC).", "ωB97X-D3(BJ) relaxations and vibrations, and single points in four functionals, in PySCF, 2 runs (2 atoms): 10 to 11 s each on 4 vCPUs (AMD EPYC).", "search for a reaction's path, with the learned potential OrbMol-v2, 2 runs (7 atoms): 135 to 290 s each on 16 vCPUs (AMD EPYC).", "ωB97X-D3(BJ) saddle search and vibrations, and single points in four functionals, in PySCF (7 atoms): 1,866 s on 8 vCPUs (Intel Xeon).", "CCSD(T) in a triple-zeta basis, and MP2 in that and a quadruple-zeta one, in PySCF (7 atoms): 1,688 s on 16 vCPUs (AMD EPYC).", "CCSD(T) in a triple-zeta basis, and MP2 in that and a quadruple-zeta one, in PySCF, 2 runs (5 atoms): 787 to 1,362 s each on 8 vCPUs (AMD EPYC).", "CCSD(T) in a triple-zeta basis, and MP2 in that and a quadruple-zeta one, in PySCF, 2 runs (2 atoms): 5 to 6 s each on 4 vCPUs (AMD EPYC)."]}